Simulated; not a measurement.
{"series": "Local modes of C on a site of Al paired with another defect, in α-Al₂O₃", "what_changes": "the partner, with the pair's charge", "about": "These values are gathered from the members' own records, and the series may have further members that aren't given here. A pair of members is compared in the methods that have both. The methods disagree on it if two put it in opposite orders, each by more than any stated margin, and it's otherwise too close to tell if one is within that margin. Signs are counted likewise. A percentage is null where the mean size is within the margin. Agreement between methods doesn't show that they're right.", "quantities": [{"quantity": "the harmonic wavenumber of the highest local vibrational mode of the defect's light atoms and their neighbours, in cm⁻¹", "methods_and_checks": ["Plane-wave PAW DFT in VASP, by finite displacements, in cells of 64 to 224 sites. Each method relaxes the defect itself, on one fixed lattice. A mode counts as local only outside the host's phonon bands, so a defect with none may still vibrate faster than one whose mode lies in a gap between them. Another method's value is for the mode that is highest in r²SCAN, though it may not be that method's own highest. It's r²SCAN's value times their ratio, which may be from a smaller cell or fewer k-points. A small v is a vacancy. For modes of heavier atoms, r²SCAN passed a check against 45 measured lines in semiconductors, with none in an oxide. It found no mode for one. Its harmonic values of the rest were 2.0% off on average and 9% at worst, and its changes between defects in one host were 8% off, with the right sign in 269 of the 270 that were over 3%. HSE06 was about 2% off, and PBEsol and RPBE 3 to 4% too low."], "members": [{"member": "C_Al–v_Al(+2)", "note": "In r²SCAN it lies 68% above the host's phonon bands. The light atom with the largest share is C (74%), which is nearest to O at 1.29 Å and O at 1.29 Å. Its spin is undecided. A small gap between its levels may soften it.", "r²SCAN": 1471.0, "HSE06": 1507.0, "PBEsol": 1468.0, "RPBE": 1455.0}, {"member": "C_Al–v_Al(+3)", "note": "In r²SCAN it lies 67% above the host's phonon bands. The light atom with the largest share is C (74%), which is nearest to O at 1.29 Å and O at 1.29 Å. Its spin is undecided.", "r²SCAN": 1466.0, "HSE06": 1508.0, "PBEsol": 1464.0, "RPBE": 1452.0}, {"member": "C_Al–v_Al(-2)", "note": "In r²SCAN it lies 68% above the host's phonon bands. The light atom with the largest share is C (74%), which is nearest to O at 1.29 Å and O at 1.29 Å.", "r²SCAN": 1473.0, "HSE06": 1514.0, "PBEsol": 1469.0, "RPBE": 1456.0}, {"member": "C_Al–v_Al(-3)", "note": "In r²SCAN it lies 29% above the host's phonon bands. The light atom with the largest share is C (72%), which is nearest to O at 1.39 Å and O at 1.39 Å.", "r²SCAN": 1133.0, "HSE06": 1187.0, "PBEsol": 1138.0, "RPBE": 1122.0}, {"member": "C_Al–v_O(+1)", "note": "In r²SCAN it lies 32% above the host's phonon bands. The light atom with the largest share is C (60%), which is nearest to O at 1.33 Å and O at 1.35 Å.", "r²SCAN": 1159.0, "HSE06": 1212.0, "PBEsol": 1142.0, "RPBE": 1120.0}, {"member": "C_Al–v_O(+3)", "note": "In r²SCAN it lies 69% above the host's phonon bands. The light atom with the largest share is C (74%), which is nearest to O at 1.29 Å and O at 1.29 Å.", "r²SCAN": 1478.0, "HSE06": 1518.0, "PBEsol": 1475.0, "RPBE": 1462.0}, {"member": "C_Al–C_Al(+2)", "note": "In r²SCAN it lies 70% above the host's phonon bands. The light atom with the largest share is C (36%), which is nearest to O at 1.27 Å and O at 1.31 Å.", "r²SCAN": 1494.0, "HSE06": 1534.0, "PBEsol": 1484.0, "RPBE": 1472.0}, {"member": "C_Al–C_Al(+4)", "note": "In r²SCAN it lies 71% above the host's phonon bands. The light atom with the largest share is C (38%), which is nearest to O at 1.26 Å and O at 1.32 Å.", "r²SCAN": 1499.0, "HSE06": 1546.0, "PBEsol": 1482.0, "RPBE": 1470.0}, {"member": "C_Al–C_Al(-2)", "note": "In r²SCAN it lies 120% above the host's phonon bands. The light atom with the largest share is C (47%), which is nearest to C at 1.31 Å and O at 1.31 Å.", "r²SCAN": 1930.0, "HSE06": 1963.0, "PBEsol": 1893.0, "RPBE": 1898.0}, {"member": "C_Al–C_Al(-4)", "note": "In r²SCAN it lies 111% above the host's phonon bands. The light atom with the largest share is C (48%), which is nearest to C at 1.30 Å and O at 1.31 Å.", "r²SCAN": 1847.0, "HSE06": 1892.0, "PBEsol": 1821.0, "RPBE": 1823.0}, {"member": "C_Al–C_O(+3)", "note": "In r²SCAN it lies 50% above the host's phonon bands. The light atom with the largest share is C (66%), which is nearest to O at 1.38 Å and O at 1.42 Å. Its form may be metastable in r²SCAN.", "r²SCAN": 1311.0, "HSE06": 1336.0, "PBEsol": 1293.0, "RPBE": 1293.0}, {"member": "C_Al–C_O(-1)", "note": "In r²SCAN it lies 80% above the host's phonon bands. The light atom with the largest share is C (50%), which is nearest to C at 1.32 Å and O at 1.43 Å.", "r²SCAN": 1581.0, "HSE06": 1599.0, "PBEsol": 1562.0, "RPBE": 1566.0}, {"member": "C_Al–C_O(-3)", "note": "In r²SCAN it lies 120% above the host's phonon bands. The light atom with the largest share is C (52%), which is nearest to C at 1.25 Å and Al at 1.97 Å.", "r²SCAN": 1929.0, "HSE06": 1975.0, "PBEsol": 1856.0, "RPBE": 1864.0}, {"member": "C_Al–C_O(0)", "note": "In r²SCAN it lies 74% above the host's phonon bands. The light atom with the largest share is C (62%), which is nearest to C at 1.35 Å and O at 1.37 Å.", "r²SCAN": 1526.0, "HSE06": 1543.0, "PBEsol": 1510.0, "RPBE": 1506.0}, {"member": "C_Al–N_O(0)", "note": "In r²SCAN it lies 72% above the host's phonon bands. The light atom with the largest share is C (63%), which is nearest to N at 1.29 Å and O at 1.36 Å.", "r²SCAN": 1506.0, "HSE06": 1530.0, "PBEsol": 1498.0, "RPBE": 1492.0}, {"member": "C_Al–O_i(+1)", "note": "In r²SCAN it lies 29% above the host's phonon bands. The light atom with the largest share is C (73%), which is nearest to O at 1.38 Å and O at 1.40 Å.", "r²SCAN": 1132.0, "HSE06": 1185.0, "PBEsol": 1107.0, "RPBE": 1101.0}, {"member": "C_Al–O_i(+2)", "note": "In r²SCAN it lies 31% above the host's phonon bands. The light atom with the largest share is C (72%), which is nearest to O at 1.37 Å and O at 1.40 Å.", "r²SCAN": 1151.0, "HSE06": 1195.0, "PBEsol": 1142.0, "RPBE": 1133.0}, {"member": "C_Al–O_i(-1)", "note": "In r²SCAN it lies 129% above the host's phonon bands. The light atom with the largest share is C (61%), which is nearest to O at 1.16 Å and O at 1.34 Å.", "r²SCAN": 2011.0, "HSE06": 2061.0, "PBEsol": 1959.0, "RPBE": 1957.0}, {"member": "C_Al–O_i(-3)", "note": "In r²SCAN it lies 88% above the host's phonon bands. The light atom with the largest share is C (61%), which is nearest to O at 1.24 Å and O at 1.27 Å.", "r²SCAN": 1647.0, "HSE06": 1697.0, "PBEsol": 1617.0, "RPBE": 1607.0}, {"member": "C_Al–F_O(+2)", "note": "In r²SCAN it lies 61% above the host's phonon bands. The light atom with the largest share is C (75%), which is nearest to O at 1.30 Å and O at 1.30 Å.", "r²SCAN": 1409.0, "HSE06": 1452.0, "PBEsol": 1401.0, "RPBE": 1386.0}, {"member": "C_Al–F_O(+3)", "note": "In r²SCAN it lies 60% above the host's phonon bands. The light atom with the largest share is C (75%), which is nearest to O at 1.30 Å and O at 1.30 Å.", "r²SCAN": 1402.0, "HSE06": 1446.0, "PBEsol": 1393.0, "RPBE": 1378.0}, {"member": "C_Al–F_O(0)", "note": "In r²SCAN it lies 12% above the host's phonon bands. The light atom with the largest share is C (74%), which is nearest to O at 1.49 Å and O at 1.50 Å.", "r²SCAN": 979.0, "HSE06": 1011.0, "PBEsol": 944.0, "RPBE": 949.0}, {"member": "C_Al–Mg_Al(+3)", "note": "In r²SCAN it lies 65% above the host's phonon bands. The light atom with the largest share is C (73%), which is nearest to O at 1.28 Å and O at 1.30 Å. Its spin is undecided.", "r²SCAN": 1446.0, "HSE06": 1495.0, "PBEsol": 1441.0, "RPBE": 1429.0}, {"member": "C_Al–Mg_Al(-1)", "note": "In r²SCAN it lies 29% above the host's phonon bands. The light atom with the largest share is C (70%), which is nearest to O at 1.37 Å and O at 1.41 Å.", "r²SCAN": 1130.0, "HSE06": 1181.0, "PBEsol": 1140.0, "RPBE": 1123.0}, {"member": "C_Al–Mg_Al(0)", "note": "In r²SCAN it lies 68% above the host's phonon bands. The light atom with the largest share is C (74%), which is nearest to O at 1.27 Å and O at 1.30 Å.", "r²SCAN": 1475.0, "HSE06": 1515.0, "PBEsol": 1464.0, "RPBE": 1452.0}, {"member": "C_Al–Si_Al(+1)", "note": "In r²SCAN it lies 26% above the host's phonon bands. The light atom with the largest share is C (72%), which is nearest to O at 1.40 Å and O at 1.40 Å.", "r²SCAN": 1103.0, "HSE06": 1154.0, "PBEsol": 1110.0, "RPBE": 1089.0}, {"member": "C_Al–Si_Al(+2)", "note": "In r²SCAN it lies 60% above the host's phonon bands. The light atom with the largest share is C (75%), which is nearest to O at 1.30 Å and O at 1.30 Å.", "r²SCAN": 1406.0, "HSE06": 1447.0, "PBEsol": 1396.0, "RPBE": 1380.0}, {"member": "C_Al–Si_Al(-1)", "note": "In r²SCAN it lies 34% above the host's phonon bands. The light atom with the largest share is C (68%), which is nearest to O at 1.42 Å and O at 1.45 Å.", "r²SCAN": 1173.0, "HSE06": 1207.0, "PBEsol": 1145.0, "RPBE": 1141.0}, {"member": "C_Al–Si_Al(0)", "note": "In r²SCAN it lies 12% above the host's phonon bands. The light atom with the largest share is C (75%), which is nearest to O at 1.50 Å and O at 1.51 Å.", "r²SCAN": 978.0, "HSE06": 1009.0, "PBEsol": 943.0, "RPBE": 950.0}, {"member": "C_Al–Cl_O(+1)", "note": "In r²SCAN it lies 33% above the host's phonon bands. The light atom with the largest share is C (68%), which is nearest to O at 1.36 Å and O at 1.41 Å.", "r²SCAN": 1163.0, "HSE06": 1217.0, "PBEsol": 1154.0, "RPBE": 1137.0}, {"member": "C_Al–Cl_O(+2)", "note": "In r²SCAN it lies 67% above the host's phonon bands. The light atom with the largest share is C (74%), which is nearest to O at 1.29 Å and O at 1.30 Å.", "r²SCAN": 1466.0, "HSE06": 1505.0, "PBEsol": 1461.0, "RPBE": 1447.0}, {"member": "C_Al–Cl_O(0)", "note": "In r²SCAN it lies 24% above the host's phonon bands. The light atom with the largest share is C (64%), which is nearest to O at 1.38 Å and O at 1.41 Å.", "r²SCAN": 1087.0, "HSE06": 1129.0, "PBEsol": 1051.0, "RPBE": 1046.0}, {"member": "C_Al–Ca_Al(-2)", "note": "In r²SCAN it lies 46% above the host's phonon bands. The light atom with the largest share is C (60%), which is nearest to O at 1.31 Å and O at 1.39 Å.", "r²SCAN": 1277.0, "HSE06": 1332.0, "PBEsol": 1255.0, "RPBE": 1253.0}, {"member": "C_Al–Ca_Al(-3)", "note": "In r²SCAN it lies 22% above the host's phonon bands. The light atom with the largest share is C (55%), which is nearest to O at 1.41 Å and O at 1.48 Å.", "r²SCAN": 1070.0, "HSE06": 1108.0, "PBEsol": 1051.0, "RPBE": 1046.0}, {"member": "C_Al–Ca_Al(0)", "note": "In r²SCAN it lies 81% above the host's phonon bands. The light atom with the largest share is C (71%), which is nearest to O at 1.25 Å and O at 1.29 Å.", "r²SCAN": 1588.0, "HSE06": 1623.0, "PBEsol": 1569.0, "RPBE": 1562.0}, {"member": "C_Al–Zn_Al(+1)", "note": "In r²SCAN it lies 64% above the host's phonon bands. The light atom with the largest share is C (74%), which is nearest to O at 1.28 Å and O at 1.30 Å.", "r²SCAN": 1442.0, "HSE06": 1487.0, "PBEsol": 1435.0, "RPBE": 1422.0}, {"member": "C_Al–Zn_Al(+2)", "note": "In r²SCAN it lies 64% above the host's phonon bands. The light atom with the largest share is C (74%), which is nearest to O at 1.28 Å and O at 1.30 Å.", "r²SCAN": 1439.0, "HSE06": 1480.0, "PBEsol": 1432.0, "RPBE": 1420.0}, {"member": "C_Al–Zn_Al(0)", "note": "In r²SCAN it lies 68% above the host's phonon bands. The light atom with the largest share is C (74%), which is nearest to O at 1.27 Å and O at 1.30 Å.", "r²SCAN": 1475.0, "HSE06": 1515.0, "PBEsol": 1462.0, "RPBE": 1453.0}, {"member": "C_Al–Ga_Al(+1)", "note": "In r²SCAN it lies 60% above the host's phonon bands. The light atom with the largest share is C (75%), which is nearest to O at 1.29 Å and O at 1.30 Å.", "r²SCAN": 1407.0, "HSE06": 1450.0, "PBEsol": 1402.0, "RPBE": 1387.0}, {"member": "C_Al–Ga_Al(+2)", "note": "In r²SCAN it lies 61% above the host's phonon bands. The light atom with the largest share is C (75%), which is nearest to O at 1.29 Å and O at 1.30 Å. A small gap between its levels may soften it.", "r²SCAN": 1413.0, "HSE06": 1462.0}, {"member": "C_Al–Ga_Al(+3)", "note": "In r²SCAN it lies 61% above the host's phonon bands. The light atom with the largest share is C (75%), which is nearest to O at 1.29 Å and O at 1.30 Å.", "r²SCAN": 1412.0, "HSE06": 1461.0, "PBEsol": 1404.0, "RPBE": 1390.0}, {"member": "C_Al–Ge_Al(+2)", "note": "In r²SCAN it lies 59% above the host's phonon bands. The light atom with the largest share is C (75%), which is nearest to O at 1.30 Å and O at 1.30 Å.", "r²SCAN": 1397.0, "HSE06": 1440.0, "PBEsol": 1388.0, "RPBE": 1374.0}, {"member": "C_Al–Ge_Al(0)", "note": "In r²SCAN it lies 11% above the host's phonon bands. The light atom with the largest share is C (75%), which is nearest to O at 1.50 Å and O at 1.51 Å.", "r²SCAN": 978.0, "HSE06": 1009.0, "PBEsol": 943.0, "RPBE": 949.0}, {"member": "C_Al–Y_Al(+1)", "note": "In r²SCAN it lies 63% above the host's phonon bands. The light atom with the largest share is C (75%), which is nearest to O at 1.29 Å and O at 1.29 Å.", "r²SCAN": 1427.0, "HSE06": 1470.0, "PBEsol": 1417.0, "RPBE": 1404.0}, {"member": "C_Al–Y_Al(+2)", "note": "In r²SCAN it lies 63% above the host's phonon bands. The light atom with the largest share is C (75%), which is nearest to O at 1.29 Å and O at 1.29 Å.", "r²SCAN": 1432.0, "HSE06": 1476.0, "PBEsol": 1422.0, "RPBE": 1409.0}, {"member": "C_Al–Y_Al(-1)", "note": "In r²SCAN it lies 15% above the host's phonon bands. The light atom with the largest share is C (72%), which is nearest to O at 1.46 Å and O at 1.49 Å. Its form may be metastable in r²SCAN.", "r²SCAN": 1012.0, "HSE06": 1043.0, "PBEsol": 981.0, "RPBE": 987.0}, {"member": "C_Al–Zr_Al(+2)", "note": "In r²SCAN it lies 60% above the host's phonon bands. The light atom with the largest share is C (75%), which is nearest to O at 1.30 Å and O at 1.30 Å.", "r²SCAN": 1403.0, "HSE06": 1446.0, "PBEsol": 1393.0, "RPBE": 1379.0}, {"member": "C_Al–La_Al(+1)", "note": "In r²SCAN it lies 65% above the host's phonon bands. The light atom with the largest share is C (74%), which is nearest to O at 1.28 Å and O at 1.30 Å.", "r²SCAN": 1443.0, "HSE06": 1489.0, "PBEsol": 1432.0, "RPBE": 1420.0}, {"member": "C_Al–La_Al(+2)", "note": "In r²SCAN it lies 64% above the host's phonon bands. The light atom with the largest share is C (75%), which is nearest to O at 1.29 Å and O at 1.29 Å.", "r²SCAN": 1440.0, "HSE06": 1487.0, "PBEsol": 1428.0, "RPBE": 1416.0}, {"member": "C_Al–La_Al(-1)", "note": "In r²SCAN it lies 28% above the host's phonon bands. The light atom with the largest share is C (56%), which is nearest to O at 1.35 Å and O at 1.36 Å.", "r²SCAN": 1126.0, "HSE06": 1188.0, "PBEsol": 1087.0, "RPBE": 1082.0}, {"member": "C_Al–La_Al(-2)", "note": "In r²SCAN it lies 20% above the host's phonon bands. The light atom with the largest share is C (53%), which is nearest to O at 1.41 Å and O at 1.45 Å.", "r²SCAN": 1056.0, "HSE06": 1101.0, "PBEsol": 1045.0, "RPBE": 1035.0}, {"member": "C_Al–La_Al(0)", "note": "In r²SCAN it lies 48% above the host's phonon bands. The light atom with the largest share is C (69%), which is nearest to O at 1.33 Å and O at 1.34 Å.", "r²SCAN": 1300.0, "HSE06": 1345.0, "PBEsol": 1292.0, "RPBE": 1281.0}, {"member": "C_Al–Hf_Al(+2)", "note": "In r²SCAN it lies 60% above the host's phonon bands. The light atom with the largest share is C (75%), which is nearest to O at 1.30 Å and O at 1.30 Å.", "r²SCAN": 1403.0, "HSE06": 1446.0, "PBEsol": 1393.0, "RPBE": 1379.0}], "agreement": {"margin": 10.0, "all methods": {"on_each_member's_sign": {"agree": 53, "disagree": 0}, "on_each_pair's_order": {"agree": 1268, "disagree": 4, "too_close_to_tell": 106}}, "HSE06 against r²SCAN": {"on_each_member's_sign": {"agree": 53, "disagree": 0}, "on_each_pair's_order": {"agree": 1282, "disagree": 0, "too_close_to_tell": 96}, "mean_difference": 42.0, "mean_absolute_difference_as_percent_of_the_mean_size": 3.1, "mean_absolute_difference_in_changes_between_members_as_percent_of_their_mean_size": 3.8}, "PBEsol against r²SCAN": {"on_each_member's_sign": {"agree": 52, "disagree": 0}, "on_each_pair's_order": {"agree": 1234, "disagree": 1, "too_close_to_tell": 91}, "mean_difference": -16.0, "mean_absolute_difference_as_percent_of_the_mean_size": 1.2, "mean_absolute_difference_in_changes_between_members_as_percent_of_their_mean_size": 5.9}, "RPBE against r²SCAN": {"on_each_member's_sign": {"agree": 52, "disagree": 0}, "on_each_pair's_order": {"agree": 1241, "disagree": 0, "too_close_to_tell": 85}, "mean_difference": -24.7, "mean_absolute_difference_as_percent_of_the_mean_size": 1.8, "mean_absolute_difference_in_changes_between_members_as_percent_of_their_mean_size": 3.9}}}]}